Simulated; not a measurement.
{"material": "P2₁/c Ba₂TiO₄(001) on P-3m1 Ge₂Sb₂Te₅(0001)", "family": "junctions of semiconductors and insulators", "design": {"substrate": "Ge2Sb2Te5", "film": "Ba2TiO4", "fit": 1}, "method": "One abrupt interface between two stoichiometric slabs in vacuum, at 0 K, with the film strained to the substrate. Indices are on the axes of each space group's standard setting. Each crystal was relaxed beforehand in r²SCAN+rVV10 in VASP. The learned potential PET-MAD ranked its faces and endings, and with D3 chose the arrangement, and but for magnetic metals and some other magnets set the film's thinning and inner displacements and each slab's far face, which DFT holds as they are. r²SCAN+rVV10 in our DFT code (PAW, 480 eV, dipole correction) relaxed up to 6 Å on each side of the interface, and the same atoms of each slab alone, for up to three pairs of endings. The values are those of the pair with the highest work of separation less the cost of its two cuts, which is the potential's less what the bare slabs gain in DFT. Band edges are those of the unstrained bulk crystals in HSE06, plus any spin–orbit shift from r²SCAN in VASP, lined up by the atoms' potentials in each slab's middle, and followed to the interface along any field there.", "check_against_measurements": {"summary": "The valence offsets were compared with published measurements on 103 pairs, whatever face was measured, and the conduction offsets on 40, many of them derived from measured gaps. They were 0.91 and 0.93 eV off (root mean square). Half of the valence offsets were within 0.38 eV, but 19 missed by over 1 eV, and the worst by 3.9 eV. Sorted afterwards, those with a face that is said to be made neutral by a partly filled plane, or with a warning of a field, did no better than predicting no change, and those with a gap of over 6 eV were about 1.2 eV off. The work and the dipole are unchecked. About a fifth of the library was added after this comparison: most of its magnets, ordered alloys and semimetals, every crystal of over 24 atoms, and those with Pr, Nd or a noble gas.", "properties": {"valence offset": {"bar": "missed, with a mean error in a change of 0.92 eV, against a bar of 0.35 and 1.76 for predicting no change", "least_change_taken_as_resolved": "0.95 eV"}, "conduction offset": {"bar": "missed, with a mean error in a change of 0.70 eV, against a bar of 0.35 and 1.42 for predicting no change", "least_change_taken_as_resolved": "0.95 eV"}}}, "warnings": ["Spin–orbit coupling may close or invert Ge₂Sb₂Te₅'s gap, which these edges don't allow for, so they may be out by a few tenths of an eV.", "Ge₂Sb₂Te₅ is a small ordered cell, which stands for a crystal whose mixed atoms are usually disordered. Its gap and band edges may differ from a random one's by a few tenths of an eV.", "Only those faces of Ba₂TiO₄ that have small cells were tried, so it may have one of lower energy.", "Nothing tests how far the two crystals would react in time, or whether this interface could be grown. Other faces, endings or oxygen contents can give very different values."], "substrate": {"formula": "Ge2Sb2Te5", "space_group": "P-3m1", "lattice_lengths_A": [4.243, 4.243, 17.33], "face": "(0001)", "cells_in_the_ending": 1, "outer_planes_before_relaxing": "Te, Sb at 1.7 Å", "on_the_relaxed_bare_face": "each element's outermost atom lies at a depth of 0.0 Å for Te, 1.7 Å for Sb and 5.4 Å for Ge", "hse06_gap_eV": 0.33, "r2scan_rvv10_gap_without_spin_orbit_coupling_eV": 0.37, "spin_orbit_coupling_included": true, "bare_ionisation_energy_eV": 4.65, "bare_electron_affinity_eV": 4.32}, "film": {"formula": "Ba2TiO4", "space_group": "P2_1/c", "lattice_lengths_A": [6.095, 7.654, 11.82], "face": "(001)", "cells_in_the_ending": 1, "outer_planes_before_relaxing": "BaO, O at 0.6 Å, BaTiO₂ at 1.3 Å, BaTiO₂ at 2.9 Å", "on_the_relaxed_bare_face": "each element's outermost atom lies at a depth of 0.0 Å for Ba, 0.4 Å for O and 1.1 Å for Ti", "note": "The lattice lengths are the unstrained crystal's, and the bare levels the strained film's.", "hse06_gap_eV": 5.76, "r2scan_rvv10_gap_without_spin_orbit_coupling_eV": 4.77, "spin_orbit_coupling_included": true, "bare_ionisation_energy_eV": 5.35, "bare_electron_affinity_eV": -0.41}, "fit": "2 cells of Ba₂TiO₄(001) on 6 of Ge₂Sb₂Te₅(0001), with [010] along [1-100], in 93.6 Å² and 220 atoms; the film is strained by +4.4% and −4.0% in the plane and +0.2% along its normal", "values": {"valence_offset_eV": -1.34, "conduction_offset_eV": 4.1, "work_of_separation_J_per_m2": 0.28, "shortest_distance_across_A": 3.13, "interface_dipole_eV": -0.64, "alignment": "straddling (type I), with the lower conduction edge in Ge₂Sb₂Te₅ and the higher valence edge in Ge₂Sb₂Te₅"}, "standard_errors": {}, "definitions": {"valence_offset_eV": "The film's valence edge less the substrate's.", "conduction_offset_eV": "The film's conduction edge less the substrate's.", "work_of_separation_J_per_m2": "The energy to part the interface into two relaxed slabs, with the film still strained.", "shortest_distance_across_A": "The shortest distance between an atom of the substrate and one of the film.", "interface_dipole_eV": "How far joining raises the film's levels against the substrate's, from where a common vacuum level puts them."}, "search": ["the learned potential PET-MAD, with D3's dispersion, relaxed 32 placings, and has a work of separation of 0.39 J/m² for this one", "Ge₂Sb₂Te₅ ends, before relaxing and in one cell of its face, in Te, Sb at 1.7 Å", "Ba₂TiO₄ ends, before relaxing and in one cell of its face, in BaO, O at 0.6 Å, BaTiO₂ at 1.3 Å, BaTiO₂ at 2.9 Å"], "other_endings": [], "bonding": "shortest distance across 3.13 Å (O–Te, the film's atom first); contacts within 1.17 times their covalent radii and 0.7 Å of both atoms' shortest: Ba–Te 5.3 per nm² at 3.52–3.98 Å", "structure": {"cell_A": [[0.0, 7.35, 0.0], [-12.73, 0.0, 0.0], [0.0, 0.0, 67.2]], "symbols": "Te Sb Te Ge Te Ge Te Sb Te Te Sb Te Ge Te Ge Te Sb Te Te Sb Te Ge Te Ge Te Sb Te Te Sb Te Ge Te Ge Te Sb Te Te Sb Te Ge Te Ge Te Sb Te Te Sb Te Ge Te Ge Te Sb Te Te Sb Te Ge Te Ge Te Sb Te Te Sb Te Ge Te Ge Te Sb Te Te Sb Te Ge Te Ge Te Sb Te Te Sb Te Ge Te Ge Te Sb Te Te Sb Te Ge Te Ge Te Sb Te Te Sb Te Ge Te Ge Te Sb Te Ba O O Ti Ba O O O O Ba Ti O O Ba Ba O O Ti Ba O O O O Ba Ti O O Ba Ba O O Ti Ba O O O O Ba Ti O O Ba Ba O O Ti Ba O O O O Ba Ti O O Ba Ba O O Ti Ba O O O O Ba Ti O O Ba Ba O O Ti Ba O O O O Ba Ti O O Ba Ba O O Ti Ba O O O O Ba Ti O O Ba Ba O O Ti Ba O O O O Ba Ti O O Ba", "substrate_atoms": 108, "positions_from_the_learned_potential_A": [[-6.36, 1.23, 6.53], [-8.48, 0.0, 8.23], [-8.48, 2.45, 10.25], [-6.36, 1.22, 11.91], [-8.49, -0.0, 13.63], [-8.49, 2.45, 15.35], [-6.36, 1.22, 17.01], [-8.49, -0.0, 19.04], [-8.49, 2.45, 20.74], [-6.36, 1.22, 23.85], [-8.49, -0.0, 25.55], [-8.49, 2.45, 27.58], [-6.36, 1.22, 29.24], [-8.49, -0.0, 30.96], [-8.49, 2.45, 32.68], [-6.36, 1.25, 34.35], [-8.47, 7.32, 36.34], [-8.51, 2.44, 38.1], [-8.48, 4.9, 6.53], [-10.6, 3.68, 8.23], [-10.61, 6.13, 10.25], [-8.49, 4.9, 11.91], [-10.61, 3.67, 13.63], [-10.61, 6.12, 15.35], [-8.49, 4.9, 17.01], [-10.61, 3.67, 19.04], [-10.61, 6.12, 20.74], [-8.49, 4.9, 23.85], [-10.61, 3.67, 25.55], [-10.61, 6.12, 27.58], [-8.49, 4.9, 29.24], [-10.61, 3.67, 30.96], [-10.61, 6.12, 32.68], [-8.5, 4.9, 34.37], [-10.62, 3.59, 36.35], [-10.61, 6.06, 37.97], [-2.12, 1.23, 6.53], [-4.24, 0.0, 8.23], [-4.24, 2.45, 10.25], [-2.12, 1.22, 11.91], [-4.24, -0.0, 13.63], [-4.24, 2.45, 15.35], [-2.12, 1.22, 17.01], [-4.24, -0.0, 19.04], [-4.24, 2.45, 20.74], [-2.12, 1.22, 23.85], [-4.24, -0.0, 25.55], [-4.24, 2.45, 27.58], [-2.12, 1.22, 29.24], [-4.24, -0.0, 30.96], [-4.24, 2.45, 32.68], [-2.13, 1.25, 34.36], [-4.25, 0.0, 36.37], [-4.24, 2.52, 38.03], [-4.24, 4.9, 6.53], [-6.36, 3.68, 8.23], [-6.36, 6.13, 10.25], [-4.24, 4.9, 11.91], [-6.36, 3.67, 13.63], [-6.36, 6.12, 15.35], [-4.24, 4.9, 17.01], [-6.36, 3.67, 19.04], [-6.36, 6.12, 20.74], [-4.24, 4.9, 23.85], [-6.36, 3.67, 25.55], [-6.36, 6.12, 27.58], [-4.24, 4.9, 29.24], [-6.36, 3.67, 30.96], [-6.36, 6.12, 32.68], [-4.25, 4.89, 34.39], [-6.38, 3.7, 36.33], [-6.39, 6.13, 38.07], [-10.6, 1.23, 6.53], [-12.72, 0.0, 8.23], [-12.73, 2.45, 10.25], [-10.61, 1.22, 11.91], [0.0, 0.0, 13.63], [0.0, 2.45, 15.35], [-10.61, 1.22, 17.01], [0.0, 0.0, 19.04], [0.0, 2.45, 20.74], [-10.61, 1.22, 23.85], [0.0, 0.0, 25.55], [0.0, 2.45, 27.58], [-10.61, 1.22, 29.24], [0.0, 0.0, 30.96], [0.0, 2.45, 32.68], [-10.61, 1.22, 34.33], [-0.02, 7.33, 36.36], [-0.01, 2.44, 38.11], [-12.73, 4.9, 6.53], [-2.12, 3.68, 8.23], [-2.12, 6.13, 10.25], [0.0, 4.9, 11.91], [-2.12, 3.67, 13.63], [-2.12, 6.12, 15.35], [0.0, 4.9, 17.01], [-2.12, 3.67, 19.04], [-2.12, 6.12, 20.74], [0.0, 4.9, 23.85], [-2.12, 3.67, 25.55], [-2.12, 6.12, 27.58], [0.0, 4.9, 29.24], [-2.12, 3.67, 30.96], [-2.12, 6.12, 32.68], [-12.73, 4.9, 34.36], [-2.11, 3.69, 36.33], [-2.11, 6.15, 38.08], [-6.21, 4.11, 60.67], [-4.39, 2.45, 60.26], [-1.36, 1.99, 60.16], [-2.8, 2.88, 59.53], [-2.74, 7.06, 59.39], [-5.35, 6.43, 59.53], [-2.33, 4.63, 59.6], [-6.16, 4.17, 58.0], [-3.01, 2.18, 57.83], [-5.76, 1.74, 57.97], [-5.72, 5.9, 57.86], [-0.86, 6.79, 57.28], [-4.24, 6.31, 56.83], [-2.23, 4.41, 56.56], [-2.54, 0.74, 55.53], [-0.54, 2.65, 55.41], [-3.98, 3.14, 54.9], [-5.51, 2.34, 54.28], [-5.4, 5.52, 54.24], [-1.76, 5.71, 54.19], [-5.17, 0.6, 54.06], [-2.44, 0.84, 52.78], [-5.86, 3.09, 52.65], [-2.22, 3.27, 52.6], [-2.11, 6.46, 52.56], [-3.64, 5.66, 51.95], [-0.72, 6.14, 51.43], [-5.08, 0.71, 51.31], [-5.39, 4.38, 50.28], [-3.39, 2.47, 50.16], [-0.48, 1.98, 49.65], [-1.99, 2.78, 49.03], [-1.89, 6.94, 48.99], [-4.61, 6.76, 48.94], [-1.66, 4.52, 48.81], [-5.3, 4.28, 47.53], [-2.36, 2.03, 47.4], [-5.08, 1.85, 47.35], [-4.97, 6.01, 47.31], [-0.13, 6.81, 46.7], [-3.58, 6.33, 46.18], [-1.57, 4.41, 46.06], [-1.87, 0.73, 45.0], [-12.59, 2.59, 44.92], [-3.25, 3.1, 44.33], [-4.76, 2.22, 43.76], [-4.72, 5.4, 43.62], [-1.07, 5.82, 43.76], [-4.36, 0.49, 43.63], [-1.81, 0.94, 42.11], [-5.14, 2.77, 42.1], [-1.41, 3.37, 42.04], [-1.32, 6.54, 42.08], [-2.77, 5.65, 41.46], [-12.46, 6.19, 41.31], [-4.3, 0.4, 40.91], [-12.58, 4.11, 60.67], [-10.75, 2.45, 60.26], [-7.73, 1.99, 60.16], [-9.16, 2.88, 59.53], [-9.11, 7.06, 59.39], [-11.71, 6.43, 59.53], [-8.7, 4.63, 59.6], [-12.52, 4.17, 58.0], [-9.37, 2.18, 57.83], [-12.12, 1.74, 57.97], [-12.08, 5.9, 57.86], [-7.23, 6.79, 57.28], [-10.61, 6.31, 56.83], [-8.6, 4.41, 56.56], [-8.9, 0.74, 55.53], [-6.9, 2.65, 55.41], [-10.35, 3.14, 54.9], [-11.87, 2.34, 54.28], [-11.76, 5.52, 54.24], [-8.12, 5.71, 54.19], [-11.54, 0.6, 54.06], [-8.81, 0.84, 52.78], [-12.23, 3.09, 52.65], [-8.59, 3.27, 52.6], [-8.48, 6.46, 52.56], [-10.0, 5.66, 51.95], [-7.08, 6.14, 51.43], [-11.45, 0.71, 51.31], [-11.76, 4.38, 50.28], [-9.76, 2.47, 50.16], [-6.84, 1.98, 49.65], [-8.36, 2.78, 49.03], [-8.26, 6.94, 48.99], [-10.98, 6.76, 48.94], [-8.02, 4.52, 48.81], [-11.66, 4.28, 47.53], [-8.72, 2.03, 47.4], [-11.44, 1.85, 47.35], [-11.34, 6.01, 47.31], [-6.5, 6.81, 46.7], [-9.94, 6.33, 46.18], [-7.94, 4.41, 46.06], [-8.25, 0.76, 45.0], [-6.21, 2.63, 44.83], [-9.63, 3.13, 44.37], [-11.15, 2.26, 43.81], [-11.03, 5.43, 43.53], [-7.52, 5.83, 43.78], [-10.71, 0.54, 43.62], [-8.13, 0.96, 42.1], [-11.56, 2.84, 42.16], [-7.7, 3.39, 42.04], [-7.71, 6.55, 42.1], [-9.15, 5.7, 41.45], [-6.12, 6.06, 41.38], [-10.66, 0.59, 40.93]], "relaxed_positions_A": [[-6.36, 1.23, 6.53], [-8.48, 0.0, 8.23], [-8.48, 2.45, 10.25], [-6.36, 1.22, 11.91], [-8.49, 0.0, 13.63], [-8.49, 2.45, 15.35], [-6.36, 1.22, 17.01], [-8.49, 0.0, 19.04], [-8.49, 2.45, 20.74], [-6.36, 1.22, 23.85], [-8.49, 0.0, 25.55], [-8.49, 2.45, 27.58], [-6.36, 1.22, 29.24], [-8.49, 0.0, 30.96], [-8.49, 2.45, 32.68], [-6.36, 1.23, 34.36], [-8.47, 7.3, 36.41], [-8.49, 2.45, 38.09], [-8.48, 4.9, 6.53], [-10.6, 3.68, 8.23], [-10.61, 6.13, 10.25], [-8.49, 4.9, 11.91], [-10.61, 3.67, 13.63], [-10.61, 6.12, 15.35], [-8.49, 4.9, 17.01], [-10.61, 3.67, 19.04], [-10.61, 6.12, 20.74], [-8.49, 4.9, 23.85], [-10.61, 3.67, 25.55], [-10.61, 6.12, 27.58], [-8.49, 4.9, 29.24], [-10.61, 3.67, 30.96], [-10.61, 6.12, 32.68], [-8.49, 4.9, 34.35], [-10.61, 3.6, 36.34], [-10.62, 6.03, 38.04], [-2.12, 1.23, 6.53], [-4.24, 0.0, 8.23], [-4.24, 2.45, 10.25], [-2.12, 1.22, 11.91], [-4.24, 0.0, 13.63], [-4.24, 2.45, 15.35], [-2.12, 1.22, 17.01], [-4.24, 0.0, 19.04], [-4.24, 2.45, 20.74], [-2.12, 1.22, 23.85], [-4.24, 0.0, 25.55], [-4.24, 2.45, 27.58], [-2.12, 1.22, 29.24], [-4.24, 0.0, 30.96], [-4.24, 2.45, 32.68], [-2.13, 1.24, 34.37], [-4.24, -0.01, 36.42], [-4.24, 2.54, 38.02], [-4.24, 4.9, 6.53], [-6.36, 3.68, 8.23], [-6.36, 6.13, 10.25], [-4.24, 4.9, 11.91], [-6.36, 3.67, 13.63], [-6.36, 6.12, 15.35], [-4.24, 4.9, 17.01], [-6.36, 3.67, 19.04], [-6.36, 6.12, 20.74], [-4.24, 4.9, 23.85], [-6.36, 3.67, 25.55], [-6.36, 6.12, 27.58], [-4.24, 4.9, 29.24], [-6.36, 3.67, 30.96], [-6.36, 6.12, 32.68], [-4.24, 4.9, 34.38], [-6.38, 3.72, 36.33], [-6.4, 6.12, 38.16], [-10.6, 1.23, 6.53], [-12.72, 0.0, 8.23], [-12.73, 2.45, 10.25], [-10.61, 1.22, 11.91], [0.0, 0.0, 13.63], [0.0, 2.45, 15.35], [-10.61, 1.22, 17.01], [0.0, 0.0, 19.04], [0.0, 2.45, 20.74], [-10.61, 1.22, 23.85], [0.0, 0.0, 25.55], [0.0, 2.45, 27.58], [-10.61, 1.22, 29.24], [0.0, 0.0, 30.96], [0.0, 2.45, 32.68], [-10.61, 1.22, 34.33], [-0.02, 7.32, 36.42], [-0.0, 2.45, 38.09], [-12.73, 4.9, 6.53], [-2.12, 3.68, 8.23], [-2.12, 6.13, 10.25], [0.0, 4.9, 11.91], [-2.12, 3.67, 13.63], [-2.12, 6.12, 15.35], [0.0, 4.9, 17.01], [-2.12, 3.67, 19.04], [-2.12, 6.12, 20.74], [0.0, 4.9, 23.85], [-2.12, 3.67, 25.55], [-2.12, 6.12, 27.58], [0.0, 4.9, 29.24], [-2.12, 3.67, 30.96], [-2.12, 6.12, 32.68], [-12.72, 4.9, 34.35], [-2.11, 3.71, 36.33], [-2.09, 6.13, 38.15], [-6.21, 4.14, 60.64], [-4.39, 2.47, 60.22], [-1.36, 2.01, 60.13], [-2.8, 2.9, 59.5], [-2.74, 7.08, 59.36], [-5.35, 6.46, 59.5], [-2.33, 4.66, 59.57], [-6.15, 4.2, 57.97], [-3.01, 2.21, 57.8], [-5.76, 1.77, 57.94], [-5.72, 5.93, 57.83], [-0.86, 6.81, 57.25], [-4.24, 6.34, 56.8], [-2.23, 4.43, 56.53], [-2.54, 0.76, 55.5], [-0.54, 2.67, 55.38], [-3.98, 3.16, 54.87], [-5.5, 2.36, 54.25], [-5.4, 5.55, 54.21], [-1.76, 5.73, 54.16], [-5.17, 0.63, 54.03], [-2.44, 0.87, 52.75], [-5.86, 3.12, 52.62], [-2.22, 3.3, 52.57], [-2.11, 6.48, 52.53], [-3.64, 5.69, 51.92], [-0.72, 6.17, 51.4], [-5.08, 0.74, 51.28], [-5.39, 4.41, 50.25], [-3.39, 2.5, 50.13], [-0.48, 2.0, 49.62], [-1.99, 2.81, 49.0], [-1.89, 6.97, 48.96], [-4.61, 6.78, 48.91], [-1.66, 4.54, 48.78], [-5.3, 4.3, 47.5], [-2.35, 2.06, 47.37], [-5.07, 1.87, 47.32], [-4.97, 6.04, 47.28], [-0.13, 6.83, 46.67], [-3.58, 6.35, 46.15], [-1.57, 4.43, 46.03], [-1.87, 0.73, 45.0], [-12.63, 2.65, 44.81], [-3.26, 3.14, 44.31], [-4.77, 2.27, 43.73], [-4.74, 5.45, 43.66], [-1.05, 5.84, 43.67], [-4.39, 0.53, 43.61], [-1.82, 0.95, 42.03], [-5.11, 2.81, 42.06], [-1.44, 3.4, 42.2], [-1.28, 6.57, 42.0], [-2.73, 5.67, 41.36], [-12.43, 6.27, 41.19], [-4.28, 0.47, 40.96], [-12.58, 4.14, 60.64], [-10.75, 2.47, 60.22], [-7.73, 2.01, 60.13], [-9.16, 2.9, 59.5], [-9.11, 7.08, 59.36], [-11.71, 6.46, 59.5], [-8.7, 4.66, 59.57], [-12.52, 4.2, 57.97], [-9.37, 2.21, 57.8], [-12.12, 1.77, 57.94], [-12.08, 5.93, 57.83], [-7.23, 6.81, 57.25], [-10.61, 6.34, 56.8], [-8.6, 4.43, 56.53], [-8.9, 0.76, 55.5], [-6.9, 2.67, 55.38], [-10.35, 3.16, 54.87], [-11.87, 2.36, 54.25], [-11.76, 5.55, 54.21], [-8.12, 5.73, 54.16], [-11.54, 0.63, 54.03], [-8.81, 0.87, 52.75], [-12.23, 3.12, 52.62], [-8.59, 3.3, 52.57], [-8.48, 6.48, 52.53], [-10.0, 5.69, 51.92], [-7.08, 6.17, 51.4], [-11.45, 0.74, 51.28], [-11.76, 4.41, 50.25], [-9.76, 2.5, 50.13], [-6.84, 2.0, 49.62], [-8.36, 2.81, 49.0], [-8.26, 6.97, 48.96], [-10.98, 6.78, 48.91], [-8.02, 4.54, 48.78], [-11.66, 4.3, 47.5], [-8.72, 2.06, 47.37], [-11.44, 1.87, 47.32], [-11.34, 6.04, 47.28], [-6.5, 6.83, 46.67], [-9.94, 6.35, 46.15], [-7.94, 4.43, 46.03], [-8.25, 0.76, 45.01], [-6.27, 2.71, 44.72], [-9.63, 3.17, 44.31], [-11.16, 2.31, 43.77], [-11.03, 5.48, 43.53], [-7.5, 5.87, 43.72], [-10.71, 0.59, 43.57], [-8.11, 0.98, 41.99], [-11.55, 2.89, 42.12], [-7.71, 3.42, 42.18], [-7.69, 6.57, 42.02], [-9.15, 5.72, 41.38], [-6.11, 6.09, 41.28], [-10.63, 0.67, 40.95]], "largest_force_eV_per_A": 0.066}, "run_times": ["structure search with the learned potential PET-MAD and D3 (220 atoms): 358 s on 16 vCPUs (AMD EPYC).", "r²SCAN+rVV10 potentials and edges of a bulk crystal in our DFT code, 2 runs (9 to 28 atoms): 9 to 15 s each on 16 vCPUs (AMD EPYC).", "HSE06 band edges of a bulk crystal in our DFT code (9 atoms): 17 s on 16 vCPUs (AMD EPYC).", "HSE06 band edges of a bulk crystal in our DFT code (28 atoms): 9 s on 60 vCPUs (AMD EPYC).", "r²SCAN+rVV10 relaxation of a slab in our DFT code, 3 runs (108 to 220 atoms): 63 to 3,883 s each on 16 vCPUs (AMD EPYC).", "r²SCAN+rVV10 single point of a slab in our DFT code, 3 runs (108 to 220 atoms): 118 to 1,092 s each on 16 vCPUs (AMD EPYC, Intel Xeon)."]}